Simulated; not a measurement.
{"formula": "Ta2WTe6", "space_group": "C2/m", "property": "Bader charges", "method": {"name": "r²SCAN+rVV10, with Bader's analysis of the density", "program": "our DFT code", "known_error": "In our tests on over 100 crystals, our DFT code's and VASP's mean charges of an element differed by 0.01 e in the median, and by about 0.3 e at most, in perchlorates, where our DFT code's match a calculation with all the electrons."}, "notes": ["Sites are numbered by element in the order of the structure's list, and are given only where an element's atoms differ by 0.05 e or more.", "A Bader charge is not an oxidation state: in a salt it's usually smaller, and in an alloy it also counts how the atoms share the space.", "Our own script averages the atoms' charges, and gives any maximum of the density on a bond between two like atoms of a non-metal or metalloid to those atoms.", "Electrons between the atoms, as in an electride, count as an atom's unless the density has a maximum there.", "The values leave out spin–orbit coupling."], "structure": {"cell": {"a": 17.674, "b": 3.642, "c": 8.147, "beta": 112.52}, "sites": [["Ta", "4i", 0.357, 0, 0.7243], ["W", "2a", 0, 0, 0], ["Te", "4i", 0.1681, 0, 0.0533], ["Te", "4i", 0.1772, 0, 0.5605], ["Te", "4i", 0.4892, 0, 0.251]], "relaxed_in": "r²SCAN+rVV10", "starting_structure": "a guess, made by putting other elements into a known structure and scaling its cell"}, "values": {"mean_charges_e": {"Ta": 1.32, "W": 0.51, "Te": -0.52}, "charges_of_unlike_sites_e": {"Te1": -0.53, "Te2": -0.58, "Te3": -0.46}, "mean_basin_volumes_Å3": {"Ta": 15.0, "W": 17.8, "Te": 32.4}}, "ground_state": {"method": "r²SCAN+rVV10", "program": "our DFT code", "energy_above_hull_meV_per_atom": 34, "magnetic_order": "none"}, "run_times": {"this_property": ["Our DFT code, r²SCAN+rVV10 single point with Bader charges (9 atoms, 405 k-points): 13 s on 16 vCPUs (AMD EPYC)."]}}